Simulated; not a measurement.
{"formula": "EuBiO2(NO3)", "space_group": "Cm", "property": "Bader charges", "method": {"name": "r²SCAN, with Bader's analysis of the density", "program": "our DFT code", "known_error": "In our tests on over 100 crystals, our DFT code's and VASP's mean charges of an element differed by 0.01 e in the median, and by about 0.3 e at most, in perchlorates, where our DFT code's match a calculation with all the electrons."}, "notes": ["Sites are numbered by element in the order of the structure's list, and are given only where an element's atoms differ by 0.05 e or more.", "A Bader charge is not an oxidation state: in a salt it's usually smaller, and in an alloy it also counts how the atoms share the space.", "Our own script averages the atoms' charges, and gives any maximum of the density on a bond between two like atoms of a non-metal or metalloid to those atoms.", "Electrons between the atoms, as in an electride, count as an atom's unless the density has a maximum there.", "The values leave out spin–orbit coupling.", "The remaining notes are on the crystal's structure and ground state.", "r²SCAN can make the volume of a compound of divalent Eu 5% too small.", "r²SCAN can choose the wrong magnetic order in a metal."], "caution": "The crystal's structure or ground state is in some doubt; see the notes after the results.", "values": {"mean_charges_e": {"Eu": 1.85, "Bi": 1.88, "N": 0.82, "O": -0.91}, "charges_of_unlike_sites_e": {"O1": -0.68, "O2": -0.65, "O3": -0.67, "O4": -1.29, "O5": -1.28, "O6": -0.64}, "mean_basin_volumes_Å3": {"Eu": 17.1, "Bi": 21.7, "N": 6.1, "O": 13.5}}, "structure": {"cell": {"a": 5.626, "b": 14.029, "c": 5.694, "beta": 90.39}, "sites": [["Eu", "4b", 0, 0.1544, 0], ["Bi", "4b", 0.0016, 0.3242, 0.4961], ["N", "2a", 0.485, 0, 0.0237], ["N", "2a", 0.9837, 0, 0.5203], ["O", "2a", 0.0587, 0, 0.7332], ["O", "2a", 0.2861, 0, 0.1293], ["O", "4b", 0.084, 0.421, 0.9756], ["O", "4b", 0.2494, 0.2478, 0.7329], ["O", "4b", 0.2482, 0.2481, 0.2597], ["O", "4b", 0.4456, 0.4214, 0.4191]], "relaxed_in": "r²SCAN", "starting_structure": "a guess, made by putting other elements into another crystal's structure, and relaxing or resizing it with learned potentials"}, "ground_state": {"method": "r²SCAN", "program": "our DFT code", "energy_above_hull_meV_per_atom": 34, "magnetic_order": "ferromagnetic", "kind_of_order_is_decided_in_this_method": false}, "notes_on_the_results": {"notes": ["The remaining notes are on the crystal's structure and ground state.", "The magnetic order is undecided, since the lowest states are too close to rank with confidence.", "r²SCAN puts europium's filled 4f states too high, which often closes a gap, and then makes its magnetic order unreliable. In that functional the crystal's electrons nearly fill whole bands, so the real one may well be a semiconductor."]}, "run_times": {"this_property": ["Our DFT code, r²SCAN single point with Bader charges (16 atoms, 480 k-points, spin-polarised): 5.2 min on 16 vCPUs (Intel Xeon)."]}}